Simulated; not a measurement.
{"material": "amorphous Si₅₀Ta₂₈Al₂₂ oxide", "family": "silicate, aluminate and oxynitride glasses", "design": {"Al": 22, "Mg": 0, "Sr": 0, "La": 0, "Y": 0, "Sc": 0, "Ta": 28, "Ti": 0, "nitrogen": 0}, "nominal_atomic_percent": {"Si": 16.5, "Ta": 9.24, "Al": 7.26, "O": 67.0}, "method": "One small cell of this glass, which a learned potential quenched from the melt. r²SCAN in the DFT code relaxed the atoms without spin, in a cell whose volume the potential had set, and HSE06 was run on the result. A gap lies between a cell's highest filled and lowest empty levels at Γ, so tail and defect states count. The formation energy is from the elements' crystals and O₂ and N₂ molecules, with no correction. The quench is many orders of magnitude faster than any real melt's, and the glass has no hydrogen or pores, so a deposited film may be denser or lighter. This composition may crystallise or unmix when it is really melted.", "check_against_measurements": "None of these values has been checked against measurements.", "atoms_in_the_cell": {"Al": 7, "O": 54, "Si": 13, "Ta": 7}, "shows_crystalline_order": false, "formation_energy_ev_per_atom": -2.954, "r2scan_gap_ev": 3.286, "hse06_gap_ev": 4.431, "relaxation": {"converged": true, "steps": 12, "energy_change_ev": -0.233, "largest_force_left_ev_per_angstrom": 0.031}, "structure_from_the_learned_potential": {"cubic_cell_side_angstrom": 10.763, "positions_angstrom": {"Al": [[2.03, 7.639, 7.456], [7.157, 1.883, 6.324], [9.962, 9.472, 3.242], [9.812, 8.142, 8.043], [5.988, 4.464, 7.71], [6.007, 1.5, 1.685], [2.812, 4.983, 8.972]], "O": [[2.108, 9.967, 5.811], [1.854, 0.44, 8.167], [3.506, 5.904, 10.3], [9.968, 0.973, 8.141], [10.606, 5.192, 5.014], [2.596, 0.697, 1.389], [5.693, 3.066, 6.506], [9.719, 9.001, 9.689], [9.677, 5.673, 2.278], [5.733, 4.989, 1.102], [9.969, 6.544, 7.388], [7.424, 1.463, 2.618], [9.515, 9.162, 1.587], [3.15, 1.639, 6.129], [1.933, 3.965, 6.666], [1.739, 3.738, 9.517], [4.647, 2.114, 2.622], [4.76, 9.406, 9.864], [5.019, 6.925, 4.812], [9.993, 1.591, 2.889], [0.751, 8.777, 8.042], [8.254, 2.154, 4.992], [3.638, 8.026, 7.89], [10.607, 5.264, 10.629], [0.641, 3.05, 1.03], [6.462, 5.836, 6.753], [10.023, 7.89, 4.046], [0.389, 0.418, 0.038], [3.627, 4.624, 4.762], [3.476, 10.74, 3.758], [10.182, 3.642, 7.311], [6.452, 4.569, 9.345], [0.867, 10.136, 3.331], [7.876, 2.552, 7.797], [6.3, 2.532, 0.312], [3.291, 6.073, 2.54], [1.648, 6.076, 8.225], [7.023, 8.3, 5.536], [4.215, 10.484, 7.465], [1.977, 2.104, 3.251], [6.218, 8.851, 7.854], [4.134, 4.465, 7.865], [7.549, 6.074, 4.374], [5.543, 10.633, 1.298], [9.885, 2.947, 9.712], [5.237, 7.955, 1.16], [8.166, 4.455, 0.575], [1.959, 6.751, 5.858], [8.695, 7.028, 0.239], [8.761, 9.177, 7.216], [6.88, 0.171, 6.401], [8.829, 10.442, 4.079], [7.294, 9.174, 0.006], [2.662, 8.263, 3.829]], "Si": [[8.561, 1.231, 3.693], [9.26, 5.602, 0.691], [0.383, 3.743, 10.357], [4.706, 9.159, 8.272], [6.672, 4.051, 0.073], [3.318, 1.268, 2.76], [7.263, 9.418, 6.717], [8.788, 8.654, 0.271], [5.719, 9.36, 0.401], [2.826, 0.24, 6.871], [9.408, 2.531, 8.229], [2.238, 9.787, 4.166], [6.521, 6.782, 5.472]], "Ta": [[3.257, 6.554, 4.438], [9.402, 6.193, 4.015], [0.312, 10.565, 9.061], [0.795, 1.385, 1.845], [4.417, 6.271, 1.07], [3.684, 3.44, 6.197], [0.411, 5.147, 6.854]]}}, "structure_relaxed_by_dft": {"cubic_cell_side_angstrom": 10.763, "positions_angstrom": {"Al": [[2.054, 7.629, 7.455], [7.166, 1.91, 6.342], [9.937, 9.472, 3.26], [9.835, 8.148, 8.006], [5.982, 4.475, 7.727], [6.012, 1.479, 1.699], [2.791, 4.994, 8.979]], "O": [[2.11, 9.985, 5.794], [1.86, 0.422, 8.165], [3.505, 5.936, 10.295], [9.971, 0.997, 8.122], [10.641, 5.174, 4.966], [2.561, 0.688, 1.354], [5.695, 3.093, 6.525], [9.727, 9.034, 9.661], [9.611, 5.759, 2.243], [5.725, 4.988, 1.097], [9.983, 6.542, 7.35], [7.397, 1.413, 2.668], [9.502, 9.134, 1.591], [3.166, 1.636, 6.12], [1.952, 3.962, 6.744], [1.746, 3.75, 9.568], [4.624, 2.102, 2.586], [4.741, 9.411, 9.846], [5.025, 6.891, 4.795], [9.96, 1.523, 2.874], [0.766, 8.763, 8.008], [8.269, 2.154, 5.015], [3.668, 8.005, 7.86], [10.604, 5.269, 10.64], [0.633, 3.063, 1.065], [6.426, 5.879, 6.797], [10.002, 7.896, 4.105], [0.398, 0.433, 10.745], [3.617, 4.583, 4.796], [3.469, 10.718, 3.712], [10.192, 3.686, 7.33], [6.45, 4.569, 9.359], [0.862, 10.11, 3.315], [7.895, 2.586, 7.816], [6.321, 2.519, 0.327], [3.274, 6.042, 2.537], [1.621, 6.087, 8.238], [6.983, 8.338, 5.524], [4.229, 10.475, 7.441], [1.968, 2.05, 3.252], [6.249, 8.858, 7.862], [4.132, 4.469, 7.894], [7.605, 6.085, 4.478], [5.503, 10.624, 1.287], [9.892, 2.952, 9.728], [5.245, 7.931, 1.099], [8.167, 4.459, 0.566], [1.989, 6.671, 5.879], [8.68, 7.043, 0.137], [8.776, 9.176, 7.178], [6.89, 0.203, 6.422], [8.813, 10.417, 4.133], [7.298, 9.211, 10.756], [2.677, 8.248, 3.909]], "Si": [[8.543, 1.199, 3.731], [9.237, 5.631, 0.652], [0.384, 3.746, 10.392], [4.725, 9.157, 8.255], [6.677, 4.03, 0.079], [3.321, 1.228, 2.697], [7.265, 9.446, 6.71], [8.793, 8.67, 0.246], [5.718, 9.372, 0.375], [2.834, 0.233, 6.863], [9.425, 2.559, 8.237], [2.234, 9.788, 4.152], [6.521, 6.805, 5.507]], "Ta": [[3.271, 6.514, 4.411], [9.414, 6.202, 4.009], [0.3, 10.575, 9.046], [0.796, 1.4, 1.889], [4.418, 6.264, 1.061], [3.681, 3.437, 6.245], [0.43, 5.166, 6.818]]}}, "run_times": ["a learned potential's quench at 7 K/ps in LAMMPS, 4 melts to a run, 4 runs (400 atoms): 2,677 to 4,066 s each on 4 vCPUs (AMD EPYC, Intel Xeon).", "a learned potential's quench of 6 small cells in LAMMPS (82 atoms): 230 s on 4 vCPUs (AMD EPYC).", "r²SCAN relaxation, 6 runs (79 to 82 atoms): 29 to 65 s each on 16 vCPUs (AMD EPYC, Intel Xeon).", "r²SCAN single point, 6 runs (79 to 82 atoms): 7 to 15 s each on 16 vCPUs (AMD EPYC).", "HSE06 single point, 6 runs (79 to 82 atoms): 14 to 36 s each on 16 vCPUs (AMD EPYC, Intel Xeon)."]}